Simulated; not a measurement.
{"formula": "LaCmO2Cl2", "space_group": "P4mm", "property": "magnetic ground state among collinear orders", "method": {"name": "r²SCAN", "program": "dft", "known_error": "On compounds of Ce, Yb and the actinides in our tests, it told rightly whether a magnet has a net moment or is an antiferromagnet in 29 of 41, and gave moments to 30 of 43 that have no magnetic order."}, "notes": ["The moments are spins alone, and a site's is that within a sphere whose radius is about 0.4 of its atom's shortest bond.", "The values with spin–orbit coupling rest on a further run, with no atom moved and the spins started along c. All the others leave it out.", "Nearly all the compounds of Cm from which the hull is built are copies of like elements' compounds, so a missing competing phase is likelier than usual.", "The gap in r²SCAN is typically 20 to 30% too narrow, by our tests.", "With spin–orbit coupling a gap in r²SCAN is usually too narrow, so it needn't be nearer the real one than the gap without."], "caution": "Some of these results are doubtful; see the notes after them.", "structure": {"cell": {"a": 4.056, "c": 6.883}, "sites": [["La", "1a", 0, 0, 0], ["Cm", "1b", 0.5, 0.5, 0.3493], ["O", "2c", 0.5, 0, 0.1802], ["Cl", "1a", 0, 0, 0.5419], ["Cl", "1b", 0.5, 0.5, 0.8026]], "relaxed_in": "r²SCAN", "starting_structure": "a guess, made by putting other elements into another crystal's structure, with its cell estimated from like compounds, by learned potentials and a fit to DFT's volumes"}, "values": {"magnetic_order": "antiferromagnetic", "kind_of_order_is_decided_in_this_method": true, "net_moment_μB_per_formula_unit": 0.0, "site_moments_μB": {"Cm": [6.39, -6.39]}, "with_spin_orbit": {"sizes_of_spin_moments_μB": {"Cm": 6.22}}, "without_it_on_the_same_k_points": {"sizes_of_spin_moments_μB": {"Cm": 6.39}}, "list_of_orders": [{"order": "the ground state's order (spins opposed in all of the Cm–Cm pairs at 4.06 Å, none at 5.74 Å and none at 6.88 Å)", "energy_meV_per_magnetic_atom": -6.9}, {"order": "spins opposed in all of the Cm–Cm pairs at 4.06 Å, none at 5.74 Å and all at 6.88 Å", "energy_meV_per_magnetic_atom": -6.8}, {"order": "spins opposed in half of the Cm–Cm pairs at 4.06 Å, all at 5.74 Å and none at 6.88 Å", "energy_meV_per_magnetic_atom": -3.4}, {"order": "spins opposed in half of the Cm–Cm pairs at 4.06 Å, all at 5.74 Å and all at 6.88 Å", "energy_meV_per_magnetic_atom": -3.3}, {"order": "parallel spins", "energy_meV_per_magnetic_atom": 0}]}, "ground_state": {"method": "r²SCAN", "program": "dft", "energy_above_hull_meV_per_atom": 7}, "notes_on_the_results": {"notes": ["By their coarse meshes of k-points, the list's energies can be several meV off.", "Spins are opposed in all of the Cm–Cm pairs at 4.06 Å and in none at 5.74 Å. The spins form alternating (110) layers, 2.9 Å apart.", "This is the lowest state found from six collinear starts. The list's distances and energies, per Cm, are from rougher runs with fewer k-points, on the structure relaxed from parallel spins. With the full k-points, and relaxed only where that promised a gain, this state lies 6.9 meV per Cm below parallel spins. Relaxing this order promised next to no gain, so its structure is the one to which the parallel start relaxed. The list leaves out further states, from +0.1 up."]}}